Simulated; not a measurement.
{"series": "Adsorption of GeH4 on the bare nonpolar faces of hexagonal semiconductors", "what_changes": "the compound", "about": "These values are gathered from the members' own records, and the series may have further members that aren't given here. A pair of members is compared in the methods that have both. The methods disagree on it if two put it in opposite orders, each by more than any stated margin, and it's otherwise too close to tell if one is within that margin. Signs are counted likewise. A percentage is null where the mean size is within the margin. Agreement between methods doesn't show that they're right.", "quantities": [{"quantity": "adsorption energy, in eV", "methods_and_checks": ["Plane-wave PAW DFT, with one adsorbate in a periodic slab's cell. A learned potential proposed the poses, r²SCAN+rVV10 relaxed the best, and the other functionals took its lowest structure, which they relaxed again on metals and left as it was elsewhere, so another form may be lower in them. Each value is for the lowest structure found in which the adsorbate stays whole, counted from the clean slab and the free adsorbate, and is negative for binding. A member that reacted in every start, or in effect in its lowest structure, is missing. Reactions weren't searched for and no barrier was calculated, so a member with no remark on a lower product may be only metastable too. Members can also differ in their cell, as each one's coverage shows, and unlike surfaces in their slab's thickness and in how fully they're ended."], "members": [{"member": "bare AlN(10-10)", "note": "1.1 per nm²; H partly bonded to the surface's Al at 1.91 Å; the search also met a lower product of a reaction, at -2.05 eV in r²SCAN+rVV10; its class is unchecked against measurements", "r²SCAN+rVV10": -0.57, "rev-vdW-DF2": -0.51, "RPBE-D3": -0.54, "HSE06-D3": -0.7, "ωB97M-V": -0.58}, {"member": "bare GaN(10-10)", "note": "1.0 per nm²; H partly bonded to the surface's Ga at 1.94 Å; the search also met a lower product of a reaction, at -2.04 eV in r²SCAN+rVV10; its class is unchecked against measurements", "r²SCAN+rVV10": -0.51, "rev-vdW-DF2": -0.43, "RPBE-D3": -0.43, "HSE06-D3": -0.58, "ωB97M-V": -0.48}, {"member": "bare wurtzite ZnO(10-10)", "note": "0.7 per nm²; H partly bonded to the surface's Zn at 2.04 Å; the search also met a lower product of a reaction, at -0.98 eV in r²SCAN+rVV10; its class is unchecked against measurements", "r²SCAN+rVV10": -0.54, "rev-vdW-DF2": -0.43, "RPBE-D3": -0.53, "HSE06-D3": -0.54, "ωB97M-V": -0.47}], "agreement": {"margin": 0.05, "all methods": {"on_each_member's_sign": {"agree": 3, "disagree": 0}, "on_each_pair's_order": {"agree": 1, "disagree": 0, "too_close_to_tell": 2}}, "rev-vdW-DF2 against r²SCAN+rVV10": {"on_each_member's_sign": {"agree": 3, "disagree": 0}, "on_each_pair's_order": {"agree": 1, "disagree": 0, "too_close_to_tell": 2}, "mean_difference": 0.0833, "mean_absolute_difference_as_percent_of_the_mean_size": 15.4, "mean_absolute_difference_in_changes_between_members_as_percent_of_their_mean_size": null}, "RPBE-D3 against r²SCAN+rVV10": {"on_each_member's_sign": {"agree": 3, "disagree": 0}, "on_each_pair's_order": {"agree": 1, "disagree": 0, "too_close_to_tell": 2}, "mean_difference": 0.04, "mean_absolute_difference_as_percent_of_the_mean_size": 7.4, "mean_absolute_difference_in_changes_between_members_as_percent_of_their_mean_size": null}, "HSE06-D3 against r²SCAN+rVV10": {"on_each_member's_sign": {"agree": 3, "disagree": 0}, "on_each_pair's_order": {"agree": 1, "disagree": 0, "too_close_to_tell": 2}, "mean_difference": -0.0667, "mean_absolute_difference_as_percent_of_the_mean_size": 12.3, "mean_absolute_difference_in_changes_between_members_as_percent_of_their_mean_size": null}, "ωB97M-V against r²SCAN+rVV10": {"on_each_member's_sign": {"agree": 3, "disagree": 0}, "on_each_pair's_order": {"agree": 1, "disagree": 0, "too_close_to_tell": 2}, "mean_difference": 0.03, "mean_absolute_difference_as_percent_of_the_mean_size": 6.8, "mean_absolute_difference_in_changes_between_members_as_percent_of_their_mean_size": null}}}]}